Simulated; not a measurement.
{"material": "F-43m TaRuSb(100) on Pm-3m SrTiO₃(100)", "family": "junctions of semiconductors and insulators", "design": {"substrate": "SrTiO3", "film": "TaRuSb", "fit": 1}, "method": "One abrupt interface between two stoichiometric slabs in vacuum, at 0 K, with the film strained to the substrate. Indices are on the axes of each space group's standard setting. Each crystal was relaxed beforehand in r²SCAN+rVV10 in VASP. The learned potential PET-MAD ranked its faces and endings, and with D3 chose the arrangement, and but for magnetic metals and some other magnets set the film's thinning and inner displacements and each slab's far face, which DFT holds as they are. r²SCAN+rVV10 in our DFT code (PAW, 480 eV, dipole correction) relaxed up to 6 Å on each side of the interface, and the same atoms of each slab alone, for up to three pairs of endings. The values are those of the pair with the highest work of separation less the cost of its two cuts, which is the potential's less what the bare slabs gain in DFT. Band edges are those of the unstrained bulk crystals in HSE06, plus any spin–orbit shift from r²SCAN in VASP, lined up by the atoms' potentials in each slab's middle, and followed to the interface along any field there.", "check_against_measurements": {"summary": "The valence offsets were compared with published measurements on 103 pairs, whatever face was measured, and the conduction offsets on 40, many of them derived from measured gaps. They were 0.91 and 0.93 eV off (root mean square). Half of the valence offsets were within 0.38 eV, but 19 missed by over 1 eV, and the worst by 3.9 eV. Sorted afterwards, those with a face that is said to be made neutral by a partly filled plane, or with a warning of a field, did no better than predicting no change, and those with a gap of over 6 eV were about 1.2 eV off. The work and the dipole are unchecked. About a fifth of the library was added after this comparison: most of its magnets, ordered alloys and semimetals, every crystal of over 24 atoms, and those with Pr, Nd or a noble gas.", "properties": {"valence offset": {"bar": "missed, with a mean error in a change of 0.92 eV, against a bar of 0.35 and 1.76 for predicting no change", "least_change_taken_as_resolved": "0.95 eV"}, "conduction offset": {"bar": "missed, with a mean error in a change of 0.70 eV, against a bar of 0.35 and 1.42 for predicting no change", "least_change_taken_as_resolved": "0.95 eV"}}}, "known_limit": "Our DFT code often warns that a k-mesh, which is shifted off Γ, lacks the crystal's symmetry. For 107 bulk crystals with that warning, the HSE06 gaps were within 0.1 eV of VASP's. Its effect on the slabs is untested.", "warnings": ["Nothing tests how far the two crystals would react in time, or whether this interface could be grown. Other faces, endings or oxygen contents can give very different values."], "caution": "Some of these results are doubtful; see the notes after them.", "substrate": {"formula": "SrTiO3", "space_group": "Pm-3m", "lattice_lengths_A": [3.902, 3.902, 3.902], "face": "(100)", "cells_in_the_ending": 1, "outer_planes_before_relaxing": "TiO₂, SrO at 2.0 Å", "on_the_relaxed_bare_face": "each element's outermost atom lies at a depth of 0.0 Å for O, 0.1 Å for Ti and 1.8 Å for Sr", "hse06_gap_eV": 3.34, "r2scan_rvv10_gap_without_spin_orbit_coupling_eV": 2.27, "spin_orbit_coupling_included": true, "bare_ionisation_energy_eV": 7.16, "bare_electron_affinity_eV": 3.83}, "film": {"formula": "TaRuSb", "space_group": "F-43m", "lattice_lengths_A": [6.141, 6.141, 6.141], "face": "(100)", "cells_in_the_ending": 2, "outer_planes_before_relaxing": "Ru, Ta₂Sb₂ at 1.5 Å", "on_the_relaxed_bare_face": "each element's outermost atom lies at a depth of 0.0 Å for Ru, 1.0 Å for Sb and 1.3 Å for Ta", "note": "The lattice lengths are the unstrained crystal's, and the bare levels the strained film's.", "hse06_gap_eV": 1.25, "r2scan_rvv10_gap_without_spin_orbit_coupling_eV": 0.86, "spin_orbit_coupling_included": true, "bare_ionisation_energy_eV": 4.66, "bare_electron_affinity_eV": 3.41}, "fit": "4 cells of TaRuSb(100) on 5 of SrTiO₃(100), with [01-1] along [012], in 76.1 Å² and 221 atoms; the film is strained by +0.5% and +0.5% in the plane and −0.3% along its normal", "values": {"valence_offset_eV": 2.72, "conduction_offset_eV": 0.64, "work_of_separation_J_per_m2": 1.68, "shortest_distance_across_A": 1.91, "interface_dipole_eV": 0.22, "alignment": "staggered (type II), with the lower conduction edge in SrTiO₃ and the higher valence edge in TaRuSb"}, "standard_errors": {"valence_offset_eV": 0.05, "conduction_offset_eV": 0.05, "interface_dipole_eV": 0.05}, "definitions": {"valence_offset_eV": "The film's valence edge less the substrate's.", "conduction_offset_eV": "The film's conduction edge less the substrate's.", "work_of_separation_J_per_m2": "The energy to part the interface into two relaxed slabs, with the film still strained.", "shortest_distance_across_A": "The shortest distance between an atom of the substrate and one of the film.", "interface_dipole_eV": "How far joining raises the film's levels against the substrate's, from where a common vacuum level puts them.", "standard_errors": "Rough allowances for tied endings, a field in a slab, charge in r²SCAN's bands or a semimetal's gap on the k-mesh. They aren't statistical, and leave out the method's own error."}, "search": ["the learned potential PET-MAD, with D3's dispersion, relaxed 32 placings of 2 pairs of endings, and has a work of separation of 1.69 J/m² for this one", "SrTiO₃ ends, before relaxing and in one cell of its face, in TiO₂, SrO at 2.0 Å", "TaRuSb(100) is made neutral by a partly filled outer plane, and ends, before relaxing and in 2 cells of its face, in Ru, Ta₂Sb₂ at 1.5 Å"], "other_endings": ["in the same DFT with SrTiO₃ ending in SrO, TiO₂ at 2.0 Å, which ranks 0.75 J/m² behind: valence offset +1.77 eV, conduction offset −0.31 eV, dipole +1.84 eV and work of separation 0.94 J/m², with a bare ionisation energy of 4.59 eV for SrTiO₃ and Ru–O nearest across (its joined cell's furthest atom, of Sb, moved 0.39 Å; less sure, for next to no gap in the joined cell and states deep in a bare slab's gap)"], "bonding": "shortest distance across 1.91 Å (Ta–O, the film's atom first); contacts within 1.17 times their covalent radii and 0.7 Å of both atoms' shortest: Ta–O 2.6 per nm² at 1.91–1.98 Å, Ru–O 2.6 per nm² at 2.02–2.06 Å, Ru–Ti 2.6 per nm² at 2.57–2.71 Å, Sb–Ti 5.3 per nm² at 3.21–3.49 Å, Ta–Ti 1.3 per nm² at 3.36 Å", "structure": {"cell_A": [[3.902, 7.804, 0.0], [-7.804, 3.902, 0.0], [0.0, 0.0, 57.6]], "symbols": "Sr O Ti O O Sr O Ti O O Sr O Ti O O Sr O Ti O O Sr O Ti O O Sr O Ti O O Sr O Ti O O Sr O Ti O O Sr O Ti O O Sr O Ti O O Sr O Ti O O Sr O Ti O O Sr O Ti O O Sr O Ti O O Sr O Ti O O Sr O Ti O O Sr O Ti O O Sr O Ti O O Sr O Ti O O Sr O Ti O O Sr O Ti O O Sr O Ti O O Sr O Ti O O Sr O Ti O O Sr O Ti O O Ru Ta Sb Ta Sb Ru Ru Ta Sb Ta Sb Ru Ru Ta Sb Ta Sb Ru Ru Ta Sb Ta Sb Ru Ru Ta Sb Ta Sb Ru Ru Ta Sb Ta Sb Ru Ru Ta Sb Ta Sb Ru Ru Ta Sb Ta Sb Ru Ru Ta Sb Ta Sb Ru Ru Ta Sb Ta Sb Ru Ru Ta Sb Ta Sb Ru Ru Ta Sb Ta Sb Ru Ru Ta Sb Ta Sb Ru Ru Ta Sb Ta Sb Ru Ru Ta Sb Ta Sb Ru Ru Ta Sb Ta Sb Ru", "substrate_atoms": 125, "positions_from_the_learned_potential_A": [[-3.9, 3.9, 7.38], [-1.95, 5.85, 7.17], [-1.95, 5.85, 9.07], [-3.9, 5.85, 9.12], [-1.95, 3.9, 9.12], [-3.9, 3.9, 11.13], [-1.95, 5.85, 11.08], [-1.95, 5.85, 13.02], [-3.9, 5.85, 13.02], [-1.95, 3.9, 13.02], [-3.9, 3.9, 14.97], [-1.95, 5.85, 14.97], [-1.95, 5.85, 16.92], [-3.9, 5.85, 16.92], [-1.95, 3.9, 16.92], [-3.9, 3.9, 18.87], [-1.95, 5.85, 18.87], [-1.96, 5.86, 20.78], [-3.9, 5.85, 20.76], [-1.94, 3.88, 20.88], [-3.89, 3.87, 22.71], [-2.12, 5.88, 22.79], [-1.67, 6.06, 24.63], [-4.7, 5.85, 26.04], [-1.99, 3.96, 24.56], [-3.9, 7.81, 7.38], [-1.95, 9.75, 7.17], [-1.95, 9.76, 9.07], [-3.9, 9.75, 9.12], [-1.95, 7.8, 9.12], [-3.9, 7.8, 11.13], [-1.95, 9.75, 11.08], [-1.95, 9.76, 13.02], [-3.9, 9.76, 13.02], [-1.95, 7.8, 13.02], [-3.9, 7.8, 14.97], [-1.95, 9.76, 14.97], [-1.95, 9.76, 16.92], [-3.9, 9.76, 16.92], [-1.95, 7.8, 16.92], [-3.9, 7.8, 18.87], [-1.95, 9.76, 18.87], [-1.97, 9.76, 20.77], [-3.9, 9.75, 20.79], [-1.93, 7.8, 20.8], [-3.88, 7.84, 22.7], [-2.01, 9.7, 22.73], [-1.89, 9.79, 24.61], [-3.96, 9.95, 24.57], [-2.17, 7.81, 24.68], [-7.8, 3.9, 7.38], [-5.86, 5.85, 7.17], [-5.85, 5.85, 9.07], [-0.0, 1.95, 9.12], [-5.85, 3.9, 9.12], [-7.8, 3.9, 11.13], [-5.85, 5.85, 11.08], [-5.85, 5.85, 13.02], [0.0, 1.95, 13.02], [-5.85, 3.9, 13.02], [0.0, 0.0, 14.97], [-5.85, 5.85, 14.97], [-5.85, 5.85, 16.92], [0.0, 1.95, 16.92], [-5.85, 3.9, 16.92], [0.0, 0.0, 18.87], [-5.85, 5.85, 18.87], [-5.83, 5.85, 20.79], [0.02, 1.96, 20.9], [-5.86, 3.91, 20.83], [-3.88, 11.69, 22.69], [-5.66, 5.85, 22.83], [-6.04, 5.73, 24.68], [-0.04, 1.91, 24.63], [-5.78, 3.89, 24.52], [0.0, 3.9, 7.38], [1.95, 5.85, 7.17], [1.95, 5.85, 9.07], [-0.0, 5.85, 9.12], [-5.85, 7.8, 9.12], [0.0, 3.9, 11.13], [1.95, 5.85, 11.08], [1.95, 5.85, 13.02], [0.0, 5.85, 13.02], [1.95, 3.9, 13.02], [0.0, 3.9, 14.97], [1.95, 5.85, 14.97], [1.95, 5.85, 16.92], [0.0, 5.85, 16.92], [1.95, 3.9, 16.92], [0.0, 3.9, 18.87], [1.95, 5.85, 18.87], [1.94, 5.86, 20.79], [-0.01, 5.84, 20.88], [1.94, 3.91, 20.88], [-0.04, 3.85, 22.72], [2.01, 6.03, 22.77], [1.97, 5.63, 24.64], [0.11, 6.09, 24.53], [1.93, 3.89, 24.5], [0.0, 7.81, 7.38], [-1.95, 1.95, 7.17], [-1.95, 1.95, 9.07], [-0.0, 9.75, 9.12], [1.95, 7.8, 9.12], [0.0, 7.8, 11.13], [-1.95, 1.95, 11.08], [-1.95, 1.95, 13.02], [-3.9, 1.95, 13.02], [1.95, 7.8, 13.02], [0.0, 7.8, 14.97], [-1.95, 1.95, 14.97], [-1.95, 1.95, 16.92], [-3.9, 1.95, 16.92], [1.95, 7.8, 16.92], [0.0, 7.8, 18.87], [-1.95, 1.95, 18.87], [-1.95, 1.94, 20.78], [-3.89, 1.97, 20.84], [1.94, 7.82, 20.76], [0.01, 7.86, 22.64], [-1.97, 1.78, 22.87], [-2.04, 2.02, 24.78], [-0.05, 9.68, 24.58], [1.8, 8.15, 25.84], [-0.43, 8.55, 50.43], [-3.42, 2.57, 49.09], [-2.62, 9.65, 49.42], [-7.2, 4.78, 49.09], [1.76, 7.46, 49.42], [-5.31, 3.67, 47.68], [-3.36, 7.58, 47.68], [1.53, 7.57, 46.2], [-7.26, 4.65, 46.14], [-2.4, 9.53, 46.2], [-5.31, 8.54, 46.14], [-0.43, 8.55, 44.65], [-4.33, 10.5, 44.65], [-3.36, 2.69, 43.12], [-2.38, 9.52, 43.12], [-7.26, 4.64, 43.12], [1.52, 7.57, 43.12], [-5.31, 3.67, 41.59], [-3.36, 7.57, 41.59], [1.52, 7.57, 40.06], [-7.26, 4.65, 40.06], [-2.38, 9.52, 40.06], [-5.31, 8.55, 40.06], [-0.43, 8.55, 38.53], [-4.33, 10.5, 38.53], [-5.31, 8.55, 37.0], [-2.38, 9.52, 37.0], [-7.26, 4.64, 37.0], [1.52, 7.57, 37.0], [-5.31, 3.67, 35.47], [-3.36, 7.57, 35.47], [1.52, 7.57, 33.94], [-7.26, 4.65, 33.94], [-2.38, 9.52, 33.94], [-5.31, 8.55, 33.94], [-0.43, 8.55, 32.41], [-4.33, 10.5, 32.41], [-5.32, 8.55, 30.87], [-2.39, 9.51, 30.92], [-7.26, 4.65, 30.9], [1.52, 7.57, 30.89], [-5.31, 3.67, 29.41], [-3.36, 7.55, 29.33], [1.63, 7.65, 27.76], [-7.18, 4.75, 27.86], [-2.39, 9.5, 27.94], [-5.36, 8.53, 27.78], [-4.12, 10.46, 26.53], [-6.28, 6.6, 50.43], [-5.37, 8.42, 49.09], [-0.67, 3.8, 49.42], [-1.34, 6.73, 49.09], [-4.09, 5.51, 49.42], [0.55, 5.63, 47.68], [-1.41, 1.72, 47.68], [-4.32, 5.62, 46.2], [-1.4, 6.6, 46.14], [-0.45, 3.68, 46.2], [-3.36, 2.69, 46.14], [-6.29, 6.6, 44.65], [-2.38, 4.65, 44.65], [-5.31, 8.55, 43.12], [-0.43, 3.67, 43.12], [-1.41, 6.6, 43.12], [-4.33, 5.62, 43.12], [0.54, 5.62, 41.59], [-1.41, 1.72, 41.59], [-4.34, 5.62, 40.06], [-1.41, 6.6, 40.06], [-0.43, 3.67, 40.06], [-3.36, 2.7, 40.06], [-6.29, 6.6, 38.53], [-2.38, 4.65, 38.53], [-3.36, 2.69, 37.0], [-0.43, 3.67, 37.0], [-1.41, 6.6, 37.0], [-4.33, 5.62, 37.0], [0.54, 5.62, 35.47], [-1.41, 1.72, 35.47], [-4.34, 5.62, 33.94], [-1.41, 6.6, 33.94], [-0.43, 3.67, 33.94], [-3.36, 2.7, 33.94], [-6.29, 6.6, 32.41], [-2.38, 4.65, 32.41], [-3.36, 2.69, 30.9], [-0.43, 3.68, 30.92], [-1.4, 6.6, 30.87], [-4.33, 5.63, 30.89], [0.55, 5.64, 29.39], [-1.41, 1.71, 29.4], [-4.14, 5.51, 27.81], [-1.3, 6.66, 27.75], [-0.36, 3.65, 27.95], [-3.47, 2.54, 27.83], [-2.14, 4.42, 26.56]], "relaxed_positions_A": [[-3.9, 3.9, 7.38], [-1.95, 5.85, 7.17], [-1.95, 5.85, 9.07], [-3.9, 5.85, 9.12], [-1.95, 3.9, 9.12], [-3.9, 3.9, 11.13], [-1.95, 5.85, 11.08], [-1.95, 5.85, 13.02], [-3.9, 5.85, 13.02], [-1.95, 3.9, 13.02], [-3.9, 3.9, 14.97], [-1.95, 5.85, 14.97], [-1.95, 5.85, 16.92], [-3.9, 5.85, 16.92], [-1.95, 3.9, 16.92], [-3.9, 3.9, 18.87], [-1.95, 5.85, 18.87], [-1.95, 5.86, 20.81], [-3.91, 5.86, 20.75], [-1.94, 3.88, 20.88], [-3.89, 3.87, 22.72], [-2.15, 5.89, 22.79], [-1.68, 6.03, 24.65], [-4.57, 5.84, 25.96], [-1.99, 3.97, 24.56], [-3.9, 7.81, 7.38], [-1.95, 9.75, 7.17], [-1.95, 9.76, 9.07], [-3.9, 9.75, 9.12], [-1.95, 7.8, 9.12], [-3.9, 7.8, 11.13], [-1.95, 9.75, 11.08], [-1.95, 9.76, 13.02], [-3.9, 9.76, 13.02], [-1.95, 7.8, 13.02], [-3.9, 7.8, 14.97], [-1.95, 9.76, 14.97], [-1.95, 9.76, 16.92], [-3.9, 9.76, 16.92], [-1.95, 7.8, 16.92], [-3.9, 7.8, 18.87], [-1.95, 9.76, 18.87], [-1.96, 9.75, 20.79], [-3.91, 9.75, 20.77], [-1.93, 7.8, 20.79], [-3.88, 7.85, 22.72], [-2.02, 9.71, 22.72], [-1.9, 9.78, 24.62], [-3.94, 9.93, 24.58], [-2.14, 7.83, 24.67], [-7.8, 3.9, 7.38], [-5.86, 5.85, 7.17], [-5.85, 5.85, 9.07], [-0.0, 1.95, 9.12], [-5.85, 3.9, 9.12], [-7.8, 3.9, 11.13], [-5.85, 5.85, 11.08], [-5.85, 5.85, 13.02], [0.0, 1.95, 13.02], [-5.85, 3.9, 13.02], [0.0, 0.0, 14.97], [-5.85, 5.85, 14.97], [-5.85, 5.85, 16.92], [0.0, 1.95, 16.92], [-5.85, 3.9, 16.92], [0.0, 0.0, 18.87], [-5.85, 5.85, 18.87], [-5.82, 5.85, 20.8], [0.02, 1.96, 20.89], [-5.86, 3.91, 20.83], [-3.87, 11.69, 22.71], [-5.66, 5.85, 22.84], [-6.02, 5.73, 24.7], [-0.06, 1.91, 24.64], [-5.78, 3.9, 24.51], [0.0, 3.9, 7.38], [1.95, 5.85, 7.17], [1.95, 5.85, 9.07], [-0.0, 5.85, 9.12], [-5.85, 7.8, 9.12], [0.0, 3.9, 11.13], [1.95, 5.85, 11.08], [1.95, 5.85, 13.02], [0.0, 5.85, 13.02], [1.95, 3.9, 13.02], [0.0, 3.9, 14.97], [1.95, 5.85, 14.97], [1.95, 5.85, 16.92], [0.0, 5.85, 16.92], [1.95, 3.9, 16.92], [0.0, 3.9, 18.87], [1.95, 5.85, 18.87], [1.96, 5.86, 20.82], [-0.02, 5.85, 20.89], [1.94, 3.92, 20.88], [-0.03, 3.84, 22.75], [2.03, 6.04, 22.78], [1.97, 5.63, 24.67], [0.09, 6.04, 24.5], [1.94, 3.88, 24.5], [0.0, 7.81, 7.38], [-1.95, 1.95, 7.17], [-1.95, 1.95, 9.07], [-0.0, 9.75, 9.12], [1.95, 7.8, 9.12], [0.0, 7.8, 11.13], [-1.95, 1.95, 11.08], [-1.95, 1.95, 13.02], [-3.9, 1.95, 13.02], [1.95, 7.8, 13.02], [0.0, 7.8, 14.97], [-1.95, 1.95, 14.97], [-1.95, 1.95, 16.92], [-3.9, 1.95, 16.92], [1.95, 7.8, 16.92], [0.0, 7.8, 18.87], [-1.95, 1.95, 18.87], [-1.95, 1.93, 20.8], [-3.89, 1.97, 20.83], [1.93, 7.82, 20.76], [0.0, 7.86, 22.66], [-1.96, 1.78, 22.85], [-2.03, 2.02, 24.77], [-0.03, 9.7, 24.56], [1.79, 8.11, 25.81], [-0.45, 8.54, 50.46], [-3.44, 2.55, 49.12], [-2.64, 9.63, 49.46], [-7.21, 4.76, 49.13], [1.75, 7.44, 49.45], [-5.32, 3.66, 47.71], [-3.37, 7.56, 47.71], [1.51, 7.55, 46.23], [-7.27, 4.63, 46.17], [-2.41, 9.51, 46.23], [-5.33, 8.52, 46.17], [-0.45, 8.53, 44.69], [-4.35, 10.48, 44.69], [-3.38, 2.67, 43.15], [-2.4, 9.51, 43.16], [-7.28, 4.63, 43.15], [1.5, 7.55, 43.16], [-5.33, 3.65, 41.62], [-3.38, 7.55, 41.62], [1.5, 7.55, 40.09], [-7.28, 4.63, 40.09], [-2.4, 9.5, 40.09], [-5.33, 8.53, 40.09], [-0.45, 8.53, 38.56], [-4.35, 10.48, 38.56], [-5.33, 8.53, 37.03], [-2.4, 9.51, 37.03], [-7.28, 4.63, 37.03], [1.5, 7.55, 37.03], [-5.33, 3.65, 35.5], [-3.38, 7.55, 35.5], [1.5, 7.55, 33.97], [-7.28, 4.63, 33.97], [-2.4, 9.5, 33.97], [-5.33, 8.53, 33.97], [-0.45, 8.53, 32.44], [-4.35, 10.48, 32.44], [-5.33, 8.53, 30.89], [-2.41, 9.49, 30.94], [-7.27, 4.63, 30.91], [1.5, 7.55, 30.9], [-5.33, 3.64, 29.43], [-3.38, 7.52, 29.35], [1.62, 7.62, 27.72], [-7.17, 4.75, 27.85], [-2.38, 9.48, 27.93], [-5.39, 8.5, 27.8], [-4.09, 10.43, 26.53], [-6.3, 6.58, 50.46], [-5.39, 8.4, 49.12], [-0.69, 3.78, 49.46], [-1.36, 6.71, 49.13], [-4.11, 5.49, 49.45], [0.53, 5.61, 47.71], [-1.42, 1.7, 47.71], [-4.34, 5.6, 46.23], [-1.42, 6.58, 46.17], [-0.46, 3.66, 46.23], [-3.38, 2.67, 46.17], [-6.3, 6.58, 44.69], [-2.4, 4.63, 44.69], [-5.33, 8.53, 43.15], [-0.45, 3.65, 43.16], [-1.43, 6.58, 43.15], [-4.35, 5.6, 43.16], [0.53, 5.6, 41.62], [-1.42, 1.7, 41.62], [-4.35, 5.6, 40.09], [-1.42, 6.58, 40.09], [-0.45, 3.65, 40.09], [-3.37, 2.68, 40.09], [-6.3, 6.58, 38.56], [-2.4, 4.63, 38.56], [-3.38, 2.67, 37.03], [-0.45, 3.65, 37.03], [-1.43, 6.58, 37.03], [-4.35, 5.6, 37.03], [0.53, 5.6, 35.5], [-1.42, 1.7, 35.5], [-4.35, 5.6, 33.97], [-1.42, 6.58, 33.97], [-0.45, 3.65, 33.97], [-3.37, 2.68, 33.97], [-6.3, 6.58, 32.44], [-2.4, 4.63, 32.44], [-3.37, 2.67, 30.92], [-0.45, 3.65, 30.94], [-1.42, 6.58, 30.89], [-4.35, 5.61, 30.91], [0.53, 5.61, 29.42], [-1.41, 1.68, 29.41], [-4.14, 5.5, 27.8], [-1.3, 6.66, 27.78], [-0.37, 3.66, 27.93], [-3.49, 2.51, 27.86], [-2.16, 4.38, 26.57]], "largest_force_eV_per_A": 0.063}, "notes_on_the_results": {"warnings": ["The slab of SrTiO₃ carries a field, by which its levels are put 0.22 eV lower at the interface than in its middle. The values are less sure for that.", "The slab of TaRuSb carries a field, by which its levels are put 0.25 eV higher at the interface than in its middle. The values are less sure for that.", "Alone, the slab of TaRuSb has states deep in its gap, as a face that isn't fully reconstructed does. Its bare levels, the dipole and the work may therefore be far from a real surface's, and so may the line-up where the crystals hardly bond.", "The joined cell has next to no gap in r²SCAN, so the offsets depend on how the states there are filled.", "The joined cell has rearranged, moving an atom of O in SrTiO₃ by 1.4 Å, and another search could end elsewhere.", "The crystals have begun to react or mix, and the values include that. These atoms have lost at least half of their shortest bonds to their own crystal, and are bonded to the other: 2 O of SrTiO₃ (from Ti to Ta)."]}, "run_times": ["structure search with the learned potential PET-MAD and D3 (221 atoms): 456 s on 16 vCPUs (Intel Xeon).", "r²SCAN+rVV10 potentials and edges of a bulk crystal in our DFT code, 2 runs (3 to 5 atoms): 4 to 5 s each on 16 vCPUs (AMD EPYC).", "HSE06 band edges of a bulk crystal in our DFT code, 2 runs (3 to 5 atoms): 5 to 8 s each on 16 vCPUs (AMD EPYC, Intel Xeon).", "r²SCAN+rVV10 relaxation of a slab in our DFT code, 5 runs (96 to 221 atoms): 87 to 1,406 s each on 16 vCPUs (AMD EPYC, Intel Xeon).", "r²SCAN+rVV10 single point of a slab in our DFT code, 2 runs (221 atoms): 534 to 651 s each on 60 vCPUs (Intel Xeon).", "r²SCAN+rVV10 single point of a slab in our DFT code, 3 runs (96 to 125 atoms): 81 to 145 s each on 16 vCPUs (AMD EPYC, Intel Xeon)."]}